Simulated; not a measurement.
{"formula": "Li(NH3)2NH2", "space_group": "C222_1", "property": "effective masses", "method": {"name": "r²SCAN+rVV10 without spin–orbit coupling or phonons, as the bare bands' conductivity masses, averaged over each edge's carriers at 300 K", "program": "The DFT code and BoltzTraP2 26.3.1", "known_error": "We have no test on bands as narrow as its holes', whose masses depend strongly on the functional, and whose real carriers often hop as small polarons, while in our tests the electrons' masses of 12 semiconductors were 8% off HSE06's."}, "notes": ["A carrier's mass is the harmonic mean over directions.", "The distance to the next band is the least at one k-point, among the states within 0.1 eV of the edge.", "Values are capped at 50 mₑ. A heavier mass is only rough, and the interpolation's noise can make it far too light.", "Coordinates of k are in the reciprocal axes of the conventional cell.", "The remaining notes are on the crystal's structure and ground state.", "The gap in r²SCAN+rVV10 is typically 20 to 30% too narrow, by our tests."], "caution": "The crystal's structure or ground state is in some doubt; see the notes after the results.", "values": {"electron_mass_mₑ": 0.49, "electron_masses_by_direction_mₑ": {"along b": 0.44, "along c": 0.52, "along a": 0.54}, "electron_density_of_states_mass_mₑ": 0.49, "effective_density_of_conduction_states_at_300_K_per_cm3": 8.6e+18, "conduction_bottom_at": "Γ", "distance_to_the_next_conduction_band_eV": 2.14, "hole_mass_mₑ": 9.3, "hole_masses_by_direction_mₑ": {"along a": 4.4, "along c": 11, "along b": "over 50"}, "hole_density_of_states_mass_mₑ": 19, "effective_density_of_valence_states_at_300_K_per_cm3": 2e+21, "valence_top_at": "near k = (0.52, 0, 0.29)", "distance_to_the_next_valence_band_eV": 0.0}, "structure": {"cell": {"a": 5.21, "b": 13.807, "c": 4.854}, "sites": [["Li", "4b", 0, 0.0858, 0.25], ["N", "4a", 0.7826, 0, 0], ["N", "8c", 0.2565, 0.1649, -0.0122], ["H", "8c", 0.0674, 0.3642, 0.5288], ["H", "8c", 0.2034, 0.1326, 0.8069], ["H", "8c", 0.1586, 0.5119, 0.8409], ["H", "8c", 0.2086, 0.2646, 0.4388]], "relaxed_in": "r²SCAN+rVV10", "starting_structure": "a guess, made by putting other elements into another crystal's structure, and relaxing or resizing it with learned potentials"}, "ground_state": {"method": "r²SCAN+rVV10", "program": "dft", "energy_above_hull_meV_per_atom": 20, "magnetic_order": "none"}, "notes_on_the_results": {"notes": ["Holes, whose edge lies at a point near k = (0.52, 0, 0.29): 4.41 mₑ along a, 11.0 along c and 270 along b, with a harmonic mean of 9.33. Their density-of-states mass, with all bands and valleys, is 18.8 mₑ. At the edge's own wavevector, the next band lies 0.19 eV lower. Among the states within 0.1 eV of the edge, that vertical distance falls to zero.", "The remaining notes are on the crystal's structure and ground state.", "The crystal's relaxation moved far from the starting structure."]}, "run_times": {"this_property": ["r²SCAN+rVV10 single point with band energies, 6 runs (24 atoms, 75 k-points): from 4 s (bands at 29 k-points) to 16 s (bands at 320 k-points) on 16 vCPUs, summing to 61 s.", "r²SCAN+rVV10 single point with band energies (24 atoms, 75 k-points, bands at 1 k-point): 11 s on 4 vCPUs (Intel Xeon).", "BoltzTraP2, band interpolation and Boltzmann transport (24 atoms, 3 bands, 543 irreducible k-points): 20 s on 4 vCPUs (AMD EPYC).", "Together these used 18 vCPU-minutes."]}}